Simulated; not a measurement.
{"formula": "SnPO4", "space_group": "P2_1/c", "property": "effective masses", "method": {"name": "r²SCAN without spin–orbit coupling or phonons, as the bare bands' conductivity masses, averaged over each edge's carriers at 300 K", "program": "The DFT code and BoltzTraP2 26.3.1", "known_error": "We have no test on bands as narrow as its holes', whose masses depend strongly on the functional, and whose real carriers often hop as small polarons, while in our tests the electrons' masses of 12 semiconductors were 8% off HSE06's."}, "notes": ["A carrier's mass is the harmonic mean over directions.", "The distance to the next band is the least at one k-point, among the states within 0.1 eV of the edge.", "Coordinates of k are in the reciprocal axes of the conventional cell.", "The remaining notes are on the crystal's structure and ground state.", "The gap in r²SCAN is typically 20 to 30% too narrow, by our tests."], "caution": "The crystal's structure or ground state is in some doubt; see the notes after the results.", "values": {"electron_mass_mₑ": 1.6, "electron_masses_by_direction_mₑ": {"normal to the bc plane": 0.94, "along c": 1.5, "along b": 6.7}, "electron_density_of_states_mass_mₑ": 2.8, "effective_density_of_conduction_states_at_300_K_per_cm3": 1.2e+20, "conduction_bottom_at": "near k = (0.05, 0, 0.4)", "distance_to_the_next_conduction_band_eV": 0.0, "hole_mass_mₑ": 6.6, "hole_masses_by_direction_mₑ": {"along b": 4.2, "at 8° from c": 7.5, "at 8° from the normal to the bc plane": 12}, "hole_density_of_states_mass_mₑ": 6.2, "effective_density_of_valence_states_at_300_K_per_cm3": 3.9e+20, "valence_top_at": "zone-boundary point k = (0.5, 0, 0)", "distance_to_the_next_valence_band_eV": 0.0}, "structure": {"cell": {"a": 4.882, "b": 15.014, "c": 9.921, "beta": 117.6}, "sites": [["Sn", "4e", 0.0931, 0.099, 0.4213], ["Sn", "4e", 0.1766, 0.1415, 0.9481], ["P", "4e", 0.1795, 0.7395, 0.8922], ["P", "4e", 0.4607, 0.524, 0.7048], ["O", "4e", 0.0254, 0.6786, 0.4212], ["O", "4e", 0.068, 0.7327, 0.719], ["O", "4e", 0.1168, 0.6539, 0.955], ["O", "4e", 0.1252, 0.5423, 0.6727], ["O", "4e", 0.3258, 0.0055, 0.624], ["O", "4e", 0.4226, 0.1071, 0.84], ["O", "4e", 0.4663, 0.2517, 0.5355], ["O", "4e", 0.4719, 0.0613, 0.1219]], "relaxed_in": "r²SCAN", "starting_structure": "a guess, made by putting other elements into another crystal's structure, and relaxing or resizing it with learned potentials"}, "ground_state": {"method": "r²SCAN", "program": "dft", "energy_above_hull_meV_per_atom": 0, "magnetic_order": "none"}, "notes_on_the_results": {"notes": ["The remaining notes are on the crystal's structure and ground state.", "Learned potentials relaxed some other structures of this formula and put them higher, and DFT didn't calculate them, so one may still be lower."]}, "run_times": {"this_property": ["r²SCAN single point with band energies, 7 runs (48 atoms, 16 k-points): from 9 s (bands at 2 k-points) to 2.4 min (bands at 320 k-points) on 16 vCPUs (AMD EPYC), summing to 7.9 min.", "BoltzTraP2, band interpolation and Boltzmann transport (48 atoms, 7 bands, 520 irreducible k-points): 9 s on 4 vCPUs (Intel Xeon).", "Together these used 2.1 vCPU-hours."]}}